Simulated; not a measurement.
{"property": "nucleation of a metal on a surface: a small cluster, flat against heaped", "metal": "W", "atoms": 3, "substrate": "monolayer MoS₂", "series": ["W clusters on monolayer MoS₂, by the number of atoms", "Clusters of 3 atoms on monolayer MoS₂, by the metal", "Clusters of 3 W atoms, by the substrate"], "slab": "It's one free-standing layer. Its cell has 48 atoms.", "method": "Plane-wave PAW DFT, with a dipole correction, a 2×2 k-mesh and 0.03 eV of Gaussian smearing, from which the energies are extrapolated to none. r²SCAN+rVV10 (cutoff 450 eV) chose the structures. PBEsol (420 eV) and rev-vdW-DF2 (420 eV) relaxed those again wherever they give a value, with no wider search. Each of these has its own lattice constant. In the DFT code each final energy had a search for lower electronic states with collinear spins, which doesn't try every magnetic order. There is no spin–orbit, zero-point or thermal term, and no vibrations were calculated. The free atom is in each method's lowest state, which needn't be the real atom's.", "search": "The learned potentials PET-MAD-S v1.6.0 and PET-OMat-S v1.0.0 (with D3) and a third one relaxed 370 random, grown and altered starts, and any that split or came within 4.3 Å of its periodic image was dropped. r²SCAN+rVV10 at 450 eV on a 1×1 k-mesh shifted off Γ began to relax 17 of their low structures, and went on with 7, of which 5 had the full settings. A potential also chose some of the relaxations' steps, but every structure here ends on DFT's own forces (at most 0.06 eV/Å, or 0.08 in the other relaxed methods).", "definitions": "A cluster is heaped if an atom sits on top of others, or stands over 1.2 Å above one and clearly further from the slab, so an upright one counts. Any other is called flat, and can be tilted, puckered or even three-dimensional. Either may be a saddle. One under which a bond of the slab has parted counts apart, as reacted. Reactions, alloying and defects weren't searched for. But for their difference, the energies are of the lower of flat and heaped, and a positive binding is a gain.", "known_errors": "This method missed our own marks against measurements. In r²SCAN+rVV10, dimers' binding on metals had a median error of 47% (0.09 eV; always guessing the measured median gives 34%), too strong in 6 of 14, with the right sign in 10 of 11 changes over 0.1 eV. Lone atoms' binding, nearly all on metals, had a median error of 26% (0.53 eV; always guessing the measured median gives 15%), too strong in 21 of 26, with the right sign in 48 of 62 changes over 0.1 eV. Whether the flat cluster of six is the lower gave the observed wetting in 50 of 59 pairs, and wrongly said 'wets' in 9 and 'does not wet' in 0, while guessing that metals alone are wetted gets 50. No nitride, silica or passivated face was among these. A search of twice the effort from another seed, on 25 random pairs of this sort, ended over 0.1 eV lower for 8 of 129 structures and as much higher for 1 (by at most 1.2 eV, or 11% of that one's binding against free atoms). It found 6 forms that the first hadn't, and missed 3. With a denser mesh (and a metal one layer thicker) or a wider sheet, the binding per atom of 12 clusters of four against free atoms moved by at most 0.09 eV (2%). Heaped less flat moved by at most 0.11 eV (10% of its mean size), but for one case whose new search missed the lowest heap, by 2.0 eV.", "doubts": ["Some of these results are doubtful; see the notes after them."], "energies_eV": {"heaped less flat, for the whole cluster (positive if flat is lower)": {"r²SCAN+rVV10": 0.14, "PBEsol": -0.02, "rev-vdW-DF2": -0.37}, "binding per atom, against lone adatoms": {"r²SCAN+rVV10": 2.02}, "binding of the last atom, against a lone adatom": {"r²SCAN+rVV10": 3.31}, "energy per atom over the bulk metal": {"r²SCAN+rVV10": 4.41, "PBEsol": 4.31, "rev-vdW-DF2": 4.18}, "binding per atom, against free atoms": {"r²SCAN+rVV10": 3.94, "PBEsol": 4.83, "rev-vdW-DF2": 4.55}}, "agreement_on_the_sign": {"heaped less flat, for the whole cluster (positive if flat is lower)": "the methods disagree", "binding per atom, against lone adatoms": "all 3 methods agree"}, "reacted_over_the_lowest_intact_in_r²SCAN+rVV10_eV": -3.06, "structures_in_r²SCAN+rVV10": {"surface_cell_ang": [[12.69, 0.0], [6.34, 10.99]], "flat": {"shape": "planar", "raised_atoms": 0, "distances_between_neighbours_ang": [2.64, 2.64, 2.64], "each_atom's_nearest_in_the_slab_ang": ["S 2.26, S 2.26, S 2.52", "S 2.25, S 2.26, S 2.51", "S 2.25, S 2.26, S 2.51"], "heights_over_the_clean_slab's_highest_atom_but_H_ang": [1.4, 1.4, 1.4], "largest_move_of_a_slab_atom_but_H_ang": 0.24, "bader_charge_e": 2.17, "atoms'_Hirshfeld_moments_muB": [1.3, 1.3, 1.3], "moment_of_the_cell_muB": 6.0, "highest_filled_and_lowest_empty_level_on_the_mesh_from_the_vacuum_eV": [-4.57, -4.26], "binding_within_the_cluster_lifted_off_and_frozen_eV": 5.81, "binding_of_that_frozen_cluster_to_the_slab_eV": 6.01, "distance_to_its_periodic_image_ang": 10.0, "atoms_from_its_middle_ang": ["W 1.32 0.76 0.00", "W 0.00 -1.53 0.00", "W -1.32 0.76 0.00"], "nearest_slab_atoms_ang": ["S -1.77 -1.02 -1.30", "S 1.78 -1.03 -1.29", "S 0.00 2.05 -1.30", "S 0.00 -3.65 -1.35", "S -3.16 1.83 -1.35", "S 3.16 1.83 -1.35", "Mo -1.60 0.93 -2.99", "Mo 0.00 -1.85 -2.99", "Mo 1.60 0.93 -2.99"]}, "heaped": {"shape": "planar", "raised_atoms": 1, "distances_between_neighbours_ang": [2.37, 2.37, 2.73], "each_atom's_nearest_in_the_slab_ang": ["S 2.25, S 2.31, S 2.51", "S 3.48", "S 2.25, S 2.30, S 2.49"], "heights_over_the_clean_slab's_highest_atom_but_H_ang": [1.46, 3.38, 1.46], "largest_move_of_a_slab_atom_but_H_ang": 0.46, "bader_charge_e": 1.58, "atoms'_Hirshfeld_moments_muB": [0.9, -1.1, 0.0], "moment_of_the_cell_muB": 0.0, "highest_filled_and_lowest_empty_level_on_the_mesh_from_the_vacuum_eV": [-4.22, -3.77], "binding_within_the_cluster_lifted_off_and_frozen_eV": 7.15, "binding_of_that_frozen_cluster_to_the_slab_eV": 4.52, "distance_to_its_periodic_image_ang": 10.0, "atoms_from_its_middle_ang": ["W 0.75 1.15 -0.64", "W -0.14 0.08 1.28", "W -0.61 -1.22 -0.64"], "nearest_slab_atoms_ang": ["S 1.24 -0.71 -1.81", "S -2.30 -0.50 -2.04", "S -0.71 2.25 -2.04", "S -0.67 -3.27 -2.06", "S 2.50 2.23 -2.07", "Mo -0.69 -1.42 -3.65", "Mo 0.89 1.33 -3.65"]}, "reacted": {"shape": "planar", "distances_between_neighbours_ang": [2.24, 2.43, 2.47], "each_atom's_nearest_in_the_slab_ang": ["S 2.36, S 2.38", "S 2.42, S 2.51"], "heights_over_the_clean_slab's_highest_atom_but_H_ang": [1.5, 0.53, 2.07], "slab_bonds_parted": {"Mo–S": 3}, "largest_move_of_a_slab_atom_but_H_ang": 3.0, "bader_charge_e": 2.0, "atoms'_Hirshfeld_moments_muB": [0.0, 0.0, 0.0], "moment_of_the_cell_muB": 0.0, "highest_filled_and_lowest_empty_level_on_the_mesh_from_the_vacuum_eV": [-4.59, -4.05], "distance_to_its_periodic_image_ang": 10.6, "atoms_from_its_middle_ang": ["W -0.28 -1.31 0.13", "W -0.77 0.90 -0.84", "W 1.04 0.41 0.70"], "nearest_slab_atoms_ang": ["S 0.89 -2.62 -1.45", "S -1.21 0.33 1.59", "S 2.44 0.24 -1.37", "S -2.25 2.87 -1.50", "S 0.83 2.84 -1.48", "Mo -0.69 2.09 -3.21", "S -2.27 -2.53 -1.40", "Mo 0.81 -0.67 -2.89", "Mo -2.27 -0.68 -2.98", "S -3.79 0.22 -1.39"]}}, "lone_adatom": {"binding_against_the_free_atom_eV": {"r²SCAN+rVV10": 1.92}, "in_r²SCAN+rVV10": {"each_atom's_nearest_in_the_slab_ang": ["S 2.36, S 2.36, S 2.36"], "heights_over_the_clean_slab's_highest_atom_but_H_ang": [1.47], "largest_move_of_a_slab_atom_but_H_ang": 0.12, "bader_charge_e": 0.76, "atoms'_Hirshfeld_moments_muB": [3.7], "moment_of_the_cell_muB": 6.0, "highest_filled_and_lowest_empty_level_on_the_mesh_from_the_vacuum_eV": [-4.89, -4.35]}}, "free_atom's_unpaired_electrons": {"r²SCAN+rVV10": 6.0, "PBEsol": 6.0, "rev-vdW-DF2": 6.0, "HSE06+D3(BJ)": 6.0}, "bulk_metal_cohesive_energy_eV": {"r²SCAN+rVV10": 8.35, "PBEsol": 9.14, "rev-vdW-DF2": 8.73}, "clean_slab_in_r²SCAN+rVV10": {"band_edges_from_the_vacuum_on_a_3x3_mesh_through_Gamma_eV": [-6.16, -4.39]}, "other_runs": "Those of the lone adatom, the clean slab and the other references are in this pair's record of two atoms, and each smaller cluster's in its own.", "notes_on_the_results": {"doubts": ["With 1, 2 and 3 W a reacted structure lies lower in r²SCAN+rVV10, so the intact ones that the energies use are only metastable."]}, "run_times": ["relaxations with a learned potential, and not DFT, 4 runs (51 atoms): 1 to 9 s each on one shared H100.", "search for a cluster's structures on the learned potential PET-MAD-S v1.6.0 (51 atoms): 370 s on 8 vCPUs (AMD EPYC).", "search for a cluster's structures on the learned potential PET-OMat-S v1.0.0 (51 atoms): 164 s on 8 vCPUs (Intel Xeon).", "r²SCAN+rVV10 points of a first look at a cluster, in the DFT code, 10 runs (51 atoms): 150 to 353 s each on 8 vCPUs (AMD EPYC).", "r²SCAN+rVV10 points of a first look at a cluster (first steps chosen on PET-MAD-S v1.6.0, corrected to them), in the DFT code, 3 runs (51 atoms): 196 to 331 s each on 8 vCPUs (AMD EPYC).", "r²SCAN+rVV10 points of a first look at a cluster (first steps chosen on PET-OMat-S v1.0.0, corrected to them), in the DFT code, 4 runs (51 atoms): 169 to 661 s each on 8 vCPUs (AMD EPYC).", "r²SCAN+rVV10 points that relax a cluster, in the DFT code, 5 runs (51 atoms): 75 to 936 s each on 8 vCPUs (AMD EPYC).", "r²SCAN+rVV10 points that relax a cluster (first steps chosen on PET-OMat-S v1.0.0, corrected to them), in the DFT code (51 atoms): 54 s on 8 vCPUs (AMD EPYC).", "r²SCAN+rVV10 points that relax a cluster (first steps chosen on PET-MAD-S v1.6.0, corrected to them), in the DFT code (51 atoms): 286 s on 8 vCPUs (AMD EPYC).", "r²SCAN+rVV10 points that relax a cluster, with the search for lower states, in the DFT code, 3 runs (51 atoms): 223 to 514 s each on 16 vCPUs (AMD EPYC).", "r²SCAN+rVV10 points that relax a cluster, with the search for lower states (first steps chosen on PET-OMat-S v1.0.0, corrected to them), in the DFT code (51 atoms): 263 s on 16 vCPUs (AMD EPYC).", "r²SCAN+rVV10 points that relax a cluster, with the search for lower states (first steps chosen on PET-MAD-S v1.6.0, corrected to them), in the DFT code (51 atoms): 390 s on 16 vCPUs (AMD EPYC).", "PBEsol points that relax a cluster, with the search for lower states (first steps chosen on PET-OMat-S v1.0.0, corrected to them), in the DFT code (51 atoms): 113 s on 16 vCPUs (AMD EPYC).", "rev-vdW-DF2 points that relax a cluster, with the search for lower states (first steps chosen on PET-OMat-S v1.0.0, corrected to them), in the DFT code (51 atoms): 137 s on 16 vCPUs (AMD EPYC).", "r²SCAN+rVV10 single points of a cluster lifted off its slab, with the search for lower states, in the DFT code, 2 runs (3 atoms): 163 to 385 s each on 8 vCPUs (AMD EPYC).", "PBEsol points that relax a cluster, with the search for lower states (first steps chosen on PET-MAD-S v1.6.0, corrected to them), in the DFT code (51 atoms): 144 s on 16 vCPUs (AMD EPYC).", "rev-vdW-DF2 points that relax a cluster, with the search for lower states (first steps chosen on PET-MAD-S v1.6.0, corrected to them), in the DFT code (51 atoms): 126 s on 16 vCPUs (AMD EPYC)."]}